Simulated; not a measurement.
{"formula": "V3Mn8Ga", "space_group": "P3m1", "property": "magnetic ground state among collinear orders", "method": {"name": "r²SCAN", "program": "dft", "known_error": "On metals of V to Ni other than oxides and halides in our tests, it told rightly whether a magnet has a net moment or is an antiferromagnet in 82 of 96, made strong magnets' net moments 14% too large on average, and gave moments to 13 of 22 that have no magnetic order. Its competing phases and elements may have used any of our builds. Put on one zero, their energies agreed within 0.13 meV per atom in nine of ten, but about one magnetic run in fifty ended in another state."}, "notes": ["The moments are spins alone, and a site's is that within a sphere whose radius is about 0.4 of its atom's shortest bond.", "A label such as V1 counts that element's sites, in the structure's order.", "Moments that are too large can reverse the polarisation's sign, as they do in iron.", "In our tests r²SCAN made most magnetic metals' net moments too large, a few by over half. A weak moment can be several times too large, and even a large one may not be real."], "caution": "Some of these results are doubtful; see the notes after them.", "structure": {"cell": {"a": 4.916, "c": 7.606}, "sites": [["V", "1a", 0, 0, 0], ["V", "1a", 0, 0, 0.385], ["V", "1b", "1/3", "2/3", 0.5098], ["Mn", "1c", "2/3", "1/3", 0.4337], ["Mn", "1c", "2/3", "1/3", 0.9385], ["Mn", "3d", 0.4933, 0.5067, 0.1892], ["Mn", "3d", 0.8388, 0.1612, 0.686], ["Ga", "1b", "1/3", "2/3", 0.8759]], "relaxed_in": "r²SCAN", "starting_structure": "a guess, made by putting other elements into a structure that a learned potential had relaxed, and scaling its cell"}, "values": {"magnetic_order": "ferrimagnetic", "kind_of_order_is_decided_in_this_method": true, "net_moment_μB_per_formula_unit": 2.62, "magnetisation_T": 0.19, "site_moments_μB": {"V1": -2.12, "V2": -1.88, "V3": -1.85, "Mn1": -2.78, "Mn2": -2.96, "Mn3": 2.46, "Mn4": 2.49}, "spin_polarisation_at_fermi_level_percent": -46, "list_of_orders": [{"order": "the ground state's order (spins opposed in all of the Mn1–Mn3 pairs at 2.37 Å, all of the Mn2–Mn3 pairs at 2.41 Å, all of the Mn1–Mn4 pairs at 2.41 Å and all of the Mn4–V2 pairs at 2.67 Å)", "energy_meV_per_magnetic_atom": -79}, {"order": "spins opposed in none of the Mn1–Mn3 pairs at 2.37 Å, all of the Mn2–Mn3 pairs at 2.41 Å, none of the Mn1–Mn4 pairs at 2.41 Å and all of the Mn4–V2 pairs at 2.67 Å", "energy_meV_per_magnetic_atom": -48}, {"order": "spins opposed in none of the Mn1–Mn3 pairs at 2.37 Å, none of the Mn2–Mn3 pairs at 2.41 Å, none of the Mn1–Mn4 pairs at 2.41 Å and all of the Mn4–V2 pairs at 2.67 Å (0.4 to 2.5 μB on Mn)", "energy_meV_per_magnetic_atom": 0}]}, "ground_state": {"method": "r²SCAN", "program": "dft", "energy_above_hull_meV_per_atom": 261}, "notes_on_the_results": {"notes": ["By their coarse meshes of k-points, the list's energies can be several meV off.", "The polarisation is averaged over about 0.1 eV, and is negative since it favours the minority spin.", "Spins are parallel out to 2.36 Å, and opposed in all of the Mn1–Mn3 pairs at 2.37 Å and in none of the Mn4–Mn4 pairs at 2.38 Å.", "This is the lowest state found from 85 collinear starts. The list's distances and energies, per V or Mn atom, are from rougher runs with fewer k-points, on one structure close to the final one. With the two compared states relaxed and with the full k-points, this state lies 47 meV per V or Mn atom below the state that parallel spins led to. Some spins of a parallel start turned over by themselves, so there is no relaxed parallel state to compare with. The list leaves out further states, from +44 up."]}}